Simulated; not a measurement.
{"formula": "CrGeSe3", "space_group": "R-3", "property": "effective masses", "method": {"name": "r²SCAN+rVV10 without spin–orbit coupling or phonons, as the bare bands' conductivity masses, averaged over each edge's carriers at 300 K", "program": "The DFT code and BoltzTraP2 26.3.1", "known_error": "We have no test on magnets, whose masses depend strongly on the functional."}, "notes": ["A carrier's mass is the harmonic mean over directions.", "The distance to the next band is the least at one k-point, among the states within 0.1 eV of the edge.", "A density-of-states mass is that of one band with both spins which would hold as many carriers.", "The moments are held in their order, which a real crystal may have lost at 300 K. Another order, even of nearly the same energy, can halve or double a heavy mass.", "Coordinates of k are in the reciprocal axes of the conventional cell.", "The remaining notes are on the crystal's structure and ground state.", "Without a U, the gap in r²SCAN+rVV10 of a compound with moments on an open d shell can be several times too narrow.", "r²SCAN+rVV10 can choose the wrong magnetic order, or give one to a crystal that really has none."], "caution": "Some of these results are doubtful; see the notes after them.", "values": {"electron_mass_mₑ": 0.56, "electron_masses_by_direction_mₑ": {"in the ab plane": 0.46, "along c": 0.91}, "electron_density_of_states_mass_mₑ": 1.2, "effective_density_of_conduction_states_at_300_K_per_cm3": 3.2e+19, "conduction_bottom_at": "near k = (0.17, 0.23, 1.27)", "distance_to_the_next_conduction_band_of_its_spin_eV": 0.58, "distance_to_the_conduction_bottom_of_the_other_spin_eV": 0.13, "hole_mass_mₑ": 2.4, "hole_masses_by_direction_mₑ": {"in the ab plane": 2.0, "along c": 3.8}, "hole_density_of_states_mass_mₑ": 4.9, "effective_density_of_valence_states_at_300_K_per_cm3": 2.7e+20, "valence_top_at": "near k = (0.12, 0.06, 0.87)", "distance_to_the_next_valence_band_of_its_spin_eV": 0.0, "distance_to_the_valence_top_of_the_other_spin_eV": 0.1}, "structure": {"cell": {"a": 6.327, "c": 19.471}, "sites": [["Cr", "6c", 0, 0, 0.1661], ["Ge", "6c", 0, 0, 0.4401], ["Se", "18f", 0.0022, 0.3693, 0.4169]], "relaxed_in": "r²SCAN+rVV10", "starting_structure": "a guess, made by putting other elements into another crystal's structure, and relaxing or resizing it with learned potentials"}, "ground_state": {"method": "r²SCAN+rVV10", "program": "dft", "energy_above_hull_meV_per_atom": 0, "magnetic_order": "ferromagnetic"}, "notes_on_the_results": {"notes": ["HSE06 puts the valence top at Γ, so the holes' masses may differ from these."]}, "run_times": {"this_property": ["r²SCAN+rVV10 single point with band energies, 7 runs (10 atoms, 256 k-points, spin-polarised): from 9 s (bands at 2 k-points) to 37 s (bands at 320 k-points) on 16 vCPUs (AMD EPYC), summing to 2.9 min.", "BoltzTraP2, band interpolation and Boltzmann transport (10 atoms, 10 bands, 795 irreducible k-points): 37 s on 4 vCPUs (AMD EPYC).", "Together these used 49 vCPU-minutes."]}}